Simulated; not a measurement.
{"formula": "Cs2NaGdAt6", "space_group": "Fm-3m", "property": "magnetocrystalline anisotropy and orbital moments", "method": {"name": "r²SCAN with spin–orbit coupling, by second variation with a local stand-in for r²SCAN's exchange–correlation kernel in the spins' response", "program": "dft", "known_error": "We haven't tested its orbital moments against measurements."}, "notes": ["These values belong to the calculated collinear order, which may well not be the real one, and another order would have others.", "The crystal and its order are cubic, so to second order in the coupling no direction is favoured. The fourth-order constant that is left isn't calculated.", "Orbital moments are means over a site's atoms, within atomic spheres, in second variation, and positive where parallel to the atom's spin.", "The finest k-mesh has 27 points, with 259 empty bands and a smearing of 0.05 eV.", "The remaining notes are on the crystal's structure and ground state.", "Nearly all the compounds of At from which the hull is built are copies of like elements' compounds, so a missing competing phase is likelier than usual.", "Spin–orbit coupling, left out unless a result names it, is strong in At. In our r²SCAN tests it raised four astatides' formation energies by 0.2 eV per At atom, lowered KAtF₄'s by as much, and narrowed the astatides' gaps by up to 0.9 eV.", "The gap in r²SCAN+rVV10 is typically 20 to 30% too narrow, by our tests.", "With spin–orbit coupling a gap in r²SCAN+rVV10 is usually too narrow, so it needn't be nearer the real one than the gap without.", "r²SCAN+rVV10 can choose the wrong magnetic order, or give one to a crystal that really has none."], "caution": "The crystal's structure or ground state is in some doubt; see the notes after the results.", "structure": {"cell": {"a": 12.475}, "sites": [["Cs", "8c", 0.25, 0.25, 0.25], ["Na", "4a", 0, 0, 0], ["Gd", "4b", 0.5, 0.5, 0.5], ["At", "24e", 0.2512, 0, 0]], "relaxed_in": "r²SCAN+rVV10", "starting_structure": "a guess, made by putting other elements into another crystal's structure, with its cell estimated from like compounds, by learned potentials and a fit to DFT's volumes"}, "values": {"anisotropy_constant_MJ_per_m3": null, "spin_magnetisation_T": 0.17, "orbital_moments_μB": {"spins along a": {"Gd": 0.064}}}, "ground_state": {"method": "r²SCAN+rVV10", "program": "dft", "energy_above_hull_meV_per_atom": 24, "magnetic_order": "ferromagnetic", "kind_of_order_is_decided_in_this_method": false}, "notes_on_the_results": {"notes": ["Spin–orbit coupling is added to the collinear state by second variation. In r²SCAN the spin moments within atomic spheres are Gd 7.01 μB. Without spin–orbit coupling, and on a rough k-mesh, the gap is about 2.2 eV.", "The remaining notes are on the crystal's structure and ground state.", "The magnetic order is undecided, since the lowest states are too close to rank with confidence. The spins lie 8.8 Å or more apart and hardly couple, so they would be paramagnetic at all but the lowest temperatures."]}, "run_times": {"this_property": ["r²SCAN single point with force-theorem magnetic anisotropy (10 atoms, 3×3×3 k-mesh, spin-polarised): 58 s on 4 vCPUs (Intel Xeon)."]}}